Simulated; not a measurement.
{"formula": "RbS2AtO8", "space_group": "C2/m", "property": "effective masses", "method": {"name": "r²SCAN without spin–orbit coupling or phonons, as the bare bands' conductivity masses, averaged over each edge's carriers at 300 K", "program": "The DFT code and BoltzTraP2 26.3.1"}, "notes": ["A carrier's mass is the harmonic mean over directions.", "The distance to the next band is the least at one k-point, among the states within 0.1 eV of the edge.", "Spin–orbit coupling on its heavy atoms can change the masses markedly.", "Values are capped at 50 mₑ. A heavier mass is only rough, and the interpolation's noise can make it far too light.", "Coordinates of k are in the reciprocal axes of the conventional cell.", "The remaining notes are on the crystal's structure and ground state.", "Nearly all the compounds of At from which the hull is built are copies of like elements' compounds, so a missing competing phase is likelier than usual.", "Spin–orbit coupling, left out unless a result names it, is strong in At. In our r²SCAN tests it raised four astatides' formation energies by 0.2 eV per At atom, lowered KAtF₄'s by as much, and narrowed the astatides' gaps by up to 0.9 eV.", "The gap in r²SCAN is typically 20 to 30% too narrow, by our tests."], "caution": "Some of these results are doubtful; see the notes after them.", "values": {"electron_mass_mₑ": 2.8, "electron_masses_by_direction_mₑ": {"along b": 0.96, "at 7° from the normal to the ab plane": 29, "at 7° from a": "over 50"}, "electron_density_of_states_mass_mₑ": 12, "effective_density_of_conduction_states_at_300_K_per_cm3": 9.9e+20, "conduction_bottom_at": "near k = (0, 0.48, 0)", "distance_to_the_next_conduction_band_eV": 0.44, "hole_mass_mₑ": 8.1, "hole_masses_by_direction_mₑ": {"along b": 3.2, "at 14° from the normal to the ab plane": 24, "at 14° from a": 49}, "hole_density_of_states_mass_mₑ": 12, "effective_density_of_valence_states_at_300_K_per_cm3": 9.8e+20, "valence_top_at": "near k = (0, 0.57, 0)", "distance_to_the_next_valence_band_eV": 0.43}, "structure": {"cell": {"a": 10.663, "b": 5.294, "c": 8.828, "beta": 120.48}, "sites": [["Rb", "2a", 0, 0, 0], ["S", "4i", 0.4078, 0, 0.2316], ["At", "2c", 0, 0, 0.5], ["O", "4i", 0.2974, 0, 0.2801], ["O", "4i", 0.3612, 0, 0.0471], ["O", "8j", 0.0102, 0.2728, 0.3162]], "relaxed_in": "r²SCAN", "starting_structure": "a guess, made by putting other elements into another crystal's structure, with its cell estimated from like compounds, by learned potentials and a fit to DFT's volumes"}, "ground_state": {"method": "r²SCAN", "program": "dft", "energy_above_hull_meV_per_atom": 0, "magnetic_order": "none"}, "notes_on_the_results": {"notes": ["The conduction band comes within 0.02 eV of its bottom at the zone-boundary point k = (0.5, 0.5, −0.5) too.", "Electrons, whose edge lies at a point near k = (0, 0.48, 0): 0.96 mₑ along b, 28.9 at 7° from the normal to the ab plane and 1400 at 7° from a, with a harmonic mean of 2.79. Their band comes within 0.02 eV of that edge at the zone-boundary point k = (0.5, 0.5, −0.5). Their density-of-states mass, with all bands and valleys, is 11.6 mₑ. At the edge's own wavevector, the next band lies 1.59 eV higher. Among the states within 0.1 eV of the edge, that vertical distance falls to about 0.44 eV."], "on_the_method": {"known_error": "We have no test on bands as narrow as its holes', whose masses depend strongly on the functional, and whose real carriers often hop as small polarons, while in our tests the electrons' masses of 12 semiconductors were 8% off HSE06's."}}, "run_times": {"this_property": ["r²SCAN single point with band energies, 2 runs (12 atoms, 48 k-points): 11 s (bands at 2 k-points) and 27 s (bands at 72 k-points) on 4 vCPUs (Intel Xeon).", "r²SCAN single point with band energies, 4 runs (12 atoms, 48 k-points): from 12 s (bands at 280 k-points) to 24 s (bands at 320 k-points) on 16 vCPUs, summing to 78 s.", "BoltzTraP2, band interpolation and Boltzmann transport (12 atoms, 4 bands, 586 irreducible k-points): 5 s on 4 vCPUs (AMD EPYC).", "Together these used 24 vCPU-minutes."]}}